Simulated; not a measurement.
{"series": "Pairs of Ga on a site of Si with a defect on a site of Si in silicon, at the charge 0", "what_changes": "the partner", "about": "These values are gathered from the members' own records, and the series may have further members that aren't given here. A pair of members is compared in the methods that have both. The methods disagree on it if two put it in opposite orders, each by more than any stated margin, and it's otherwise too close to tell if one is within that margin. Signs are counted likewise. A percentage is null where the mean size is within the margin. Agreement between methods doesn't show that they're right.", "quantities": [{"quantity": "the relaxation volume, in Å³", "methods_and_checks": ["Plane-wave PAW DFT, from supercells' stresses, with each method on its own lattice. Against measurements, and as a share of their mean size, HSE06 missed the volumes of 12 dopants in Si, Ge, GaAs and diamond by 20% on average, the pressure shifts of 16 levels in Si, Ge, GaAs and InP by 19%, and the traceless dipoles of 6 defects in Si and diamond by 26%, with every clear sign right. Most of those levels' shifts are largely the band's own. No other host was checked, and so no oxide or nitride."], "members": [{"member": "Al on a site of Si", "HSE06": 10.9, "DD-r²SCAN": 9.9, "r²SCAN": 9.4}, {"member": "As on a site of Si", "HSE06": 5.4, "DD-r²SCAN": 4.8, "r²SCAN": 4.9}, {"member": "Au on a site of Si", "HSE06": 7.5, "DD-r²SCAN": 6.6, "r²SCAN": 6.4}, {"member": "B on a site of Si", "HSE06": -6.6, "DD-r²SCAN": -7.8, "HSEsol": -8.0}, {"member": "Bi on a site of Si", "HSE06": 18.0, "DD-r²SCAN": 17.7, "r²SCAN": 17.9}, {"member": "Ga on a site of Si", "HSE06": 10.0, "DD-r²SCAN": 8.7, "r²SCAN": 8.0}, {"member": "In on a site of Si", "HSE06": 16.2, "DD-r²SCAN": 15.3, "r²SCAN": 15.0}, {"member": "N on a site of Si", "HSE06": -18.2, "DD-r²SCAN": -17.9, "r²SCAN": -17.9}, {"member": "Pt on a site of Si", "HSE06": 2.4, "DD-r²SCAN": 1.9, "r²SCAN": 1.8}, {"member": "S on a site of Si", "HSE06": 1.9, "DD-r²SCAN": 1.7, "r²SCAN": 1.6}, {"member": "Sb on a site of Si", "HSE06": 14.5, "DD-r²SCAN": 14.1, "r²SCAN": 14.2}, {"member": "Se on a site of Si", "HSE06": 7.3, "DD-r²SCAN": 7.0, "r²SCAN": 7.0}, {"member": "Sn on a site of Si", "HSE06": 14.9, "DD-r²SCAN": 14.4, "r²SCAN": 14.4}, {"member": "Te on a site of Si", "HSE06": 14.3, "DD-r²SCAN": 14.2, "r²SCAN": 14.3}, {"member": "Zn on a site of Si", "HSE06": 9.0, "DD-r²SCAN": 7.4, "r²SCAN": 6.7}, {"member": "a vacancy of Si", "HSE06": -8.2, "DD-r²SCAN": -7.2, "r²SCAN": -7.2}], "agreement": {"margin": 0.7, "all methods": {"on_each_member's_sign": {"agree": 16, "disagree": 0}, "on_each_pair's_order": {"agree": 110, "disagree": 0, "too_close_to_tell": 10}}, "DD-r²SCAN against HSE06": {"on_each_member's_sign": {"agree": 16, "disagree": 0}, "on_each_pair's_order": {"agree": 113, "disagree": 0, "too_close_to_tell": 7}, "mean_difference": -0.531, "mean_absolute_difference_as_percent_of_the_mean_size": 6.7, "mean_absolute_difference_in_changes_between_members_as_percent_of_their_mean_size": 6.5}, "r²SCAN against HSE06": {"on_each_member's_sign": {"agree": 15, "disagree": 0}, "on_each_pair's_order": {"agree": 96, "disagree": 0, "too_close_to_tell": 9}, "mean_difference": -0.627, "mean_absolute_difference_as_percent_of_the_mean_size": 7.6, "mean_absolute_difference_in_changes_between_members_as_percent_of_their_mean_size": 9.5}}}]}